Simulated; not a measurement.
{"material": "Cmcm CaAg(010) on C2/c Y₂SiO₅(11-1)", "family": "metals on semiconductors and insulators", "design": {"substrate": "Y2SiO5", "film": "CaAg", "fit": 1}, "method": "One abrupt interface between two stoichiometric slabs in vacuum, at 0 K, with the film strained to the substrate. Indices are on the axes of each space group's standard setting. Each crystal was relaxed beforehand in r²SCAN+rVV10 in VASP. The learned potential PET-MAD ranked its faces and endings, and with D3 chose the arrangement, and but for magnetic metals and some other magnets set the film's thinning and inner displacements and each slab's far face, which DFT holds as they are. r²SCAN+rVV10 in our DFT code (PAW, 480 eV, dipole correction) relaxed up to 6 Å on each side of the interface, and the same atoms of each slab alone, for up to three pairs of endings. The values are those of the pair with the highest work of separation less the cost of its two cuts, which is the potential's less what the bare slabs gain in DFT. Band edges are those of the unstrained bulk crystals in HSE06, plus any spin–orbit shift from r²SCAN in VASP, lined up by the atoms' potentials in each slab's middle, and followed to the interface along any field there.", "check_against_measurements": {"summary": "The barriers were compared with published measurements on 249 pairs, whatever face was measured and with a pair's two barriers related by its measured gap, and were 0.45 eV off for electrons and 0.53 for holes (root mean square), with the largest misses on wide gaps. Their differences between two substrates under one metal beat predicting none, though for electrons only narrowly without the gaps of over 5 eV, but those between two metals on one substrate didn't: they were 0.44 eV off against 0.38, though 70% of those measured at 0.2 eV or more had the right sign. The works were compared with those of 62 pairs, mostly from liquid drops on ceramics or glass and then raised by 28% (the median by which the solid metals' calculated surface energies exceed their liquids' measured surface tensions), and were 0.76 J/m² too high on average, most of all on nitrides, SiC and diamond, and their differences were worse than predicting none (1.04 against 0.54 J/m²). The dipole is unchecked. Where two metals' barriers were calculated to differ by 0.65 eV or more, the measured difference was typically a third of that, so a ranking of metals is the calculation's, and may not hold in real contacts. The 25 electron barriers that were calculated at 0.6 eV or less, with 1.5 eV or more for holes, were 0.5 eV too low on average. About a fifth of the library was added after this comparison: most of its magnets, ordered alloys and semimetals, every crystal of over 24 atoms, and those with Pr, Nd or a noble gas. Eleven electron barriers with those metals, seven of them Cr's, were then 0.77 eV off, or 0.43 without Cr on BN, which was 2.2 eV too low. Three more were stopped unfinished.", "properties": {"electron barrier": {"bar": "missed, with an error in a change of substrate of 0.63 eV, against a bar of 0.40 and 1.31 for predicting no change", "least_change_taken_as_resolved": "0.65 eV"}, "hole barrier": {"bar": "missed, with an error in a change of substrate of 0.80 eV, against a bar of 0.40 and 1.71 for predicting no change", "least_change_taken_as_resolved": "0.8 eV"}}, "failed": {"a barrier's change between two metals on one substrate": "an error of 0.44 eV, against a bar of 0.40 and 0.38 for predicting no change", "work of separation": "an error in a change of 1.04 J/m², against a bar of 0.45 and 0.54 for predicting no change"}}, "known_limit": "Against measurements of liquid metals on crystals with a gap, this method's works of separation did worse than predicting no change. They are those of ideal, clean faces, and can be many times the measured ones, above all on diamond, SiC and nitrides. Our DFT code often warns that a k-mesh, which is shifted off Γ, lacks the crystal's symmetry. For 107 bulk crystals with that warning, the HSE06 gaps were within 0.1 eV of VASP's. Its effect on the slabs is untested.", "warnings": ["Only those faces of Y₂SiO₅ that have small cells were tried, so it may have one of lower energy.", "Nothing tests how far the two crystals would react in time, or whether this interface could be grown. Other faces, endings or oxygen contents can give very different values."], "caution": "Some of these results are doubtful; see the notes after them.", "substrate": {"formula": "Y2SiO5", "space_group": "C2/c", "lattice_lengths_A": [14.412, 6.704, 10.377], "face": "(11-1)", "cells_in_the_ending": 1, "outer_planes_before_relaxing": "YO₂, YSiO₃ at 0.9 Å, Y₂O at 1.6 Å, O₂ at 2.1 Å (the cut goes through a plane of YO₃, and leaves it partly filled, with YO₂)", "on_the_relaxed_bare_face": "each element's outermost atom lies at a depth of 0.0 Å for O, 0.3 Å for Y and 1.0 Å for Si", "hse06_gap_eV": 6.56, "r2scan_rvv10_gap_without_spin_orbit_coupling_eV": 5.42, "spin_orbit_coupling_included": true, "bare_ionisation_energy_eV": 6.91, "bare_electron_affinity_eV": 0.35}, "film": {"formula": "CaAg", "space_group": "Cmcm", "lattice_lengths_A": [3.979, 11.276, 4.695], "face": "(010)", "cells_in_the_ending": 1, "outer_planes_before_relaxing": "Ca, Ag at 0.8 Å, Ag at 2.4 Å", "on_the_relaxed_bare_face": "each element's outermost atom lies at a depth of 0.0 Å for Ca and 0.8 Å for Ag", "note": "The lattice lengths are the unstrained crystal's, and the bare levels the strained film's.", "bare_work_function_eV": 2.7}, "fit": "4 cells of CaAg(010) on 1 of Y₂SiO₅(11-1), with [100] along [1-10], in 75.9 Å² and 176 atoms; the film is strained by +1.8% and −0.3% in the plane and −0.7% along its normal", "values": {"electron_barrier_eV": 1.28, "hole_barrier_eV": 5.28, "work_of_separation_J_per_m2": 1.23, "shortest_distance_across_A": 2.21, "interface_dipole_eV": 1.07}, "standard_errors": {}, "definitions": {"electron_barrier_eV": "The substrate's conduction edge less the Fermi level.", "hole_barrier_eV": "The Fermi level less the substrate's valence edge.", "work_of_separation_J_per_m2": "The energy to part the interface into two relaxed slabs, with the film still strained.", "shortest_distance_across_A": "The shortest distance between an atom of the substrate and one of the film.", "interface_dipole_eV": "How far joining raises the film's levels against the substrate's, from where a common vacuum level puts them."}, "search": ["the learned potential PET-MAD, with D3's dispersion, relaxed 32 placings, and has a work of separation of 1.33 J/m² for this one", "Y₂SiO₅ ends, before relaxing and in one cell of its face, in YO₂, YSiO₃ at 0.9 Å, Y₂O at 1.6 Å, O₂ at 2.1 Å (the cut goes through a plane of YO₃, and leaves it partly filled, with YO₂)", "CaAg ends, before relaxing and in one cell of its face, in Ca, Ag at 0.8 Å, Ag at 2.4 Å"], "other_endings": [], "bonding": "shortest distance across 2.21 Å (Ca–O, the film's atom first); contacts within 1.17 times their covalent radii and 0.7 Å of both atoms' shortest: Ca–O 7.9 per nm² at 2.21–2.81 Å, Ag–Y 2.6 per nm² at 3.03–3.18 Å", "structure": {"cell_A": [[7.948, 0.0, 0.0], [-0.104, 9.545, 0.0], [0.0, 0.0, 51.2]], "symbols": "O O Y O O Y O Si O Y Y O O O Si O O Si O O O Y Y O Si O Y O O Y O O O O Y O O Y O Si O Y Y O O O Si O O Si O O O Y Y O Si O Y O O Y O O O O Y O O Y O Si O Y Y O O O Si O O Si O O O Y Y O Si O Y O O Y O O O O Y O O Y O Si O Y Y O O O Si O O Si O O O Y Y O Si O Y O O Y O O Ca Ag Ag Ca Ca Ag Ag Ca Ca Ag Ag Ca Ca Ag Ag Ca Ca Ag Ag Ca Ca Ag Ag Ca Ca Ag Ag Ca Ca Ag Ag Ca Ca Ag Ag Ca Ca Ag Ag Ca Ca Ag Ag Ca Ca Ag Ag Ca", "substrate_atoms": 128, "positions_from_the_learned_potential_A": [[3.55, 8.67, 6.68], [0.92, 3.66, 6.85], [4.08, 6.62, 7.0], [0.16, 1.09, 7.78], [2.62, 1.52, 7.46], [1.41, 8.83, 7.55], [5.45, 4.92, 7.47], [1.23, 2.33, 7.7], [2.19, 6.56, 7.89], [4.39, 0.55, 8.26], [0.46, 5.21, 8.32], [7.53, 7.51, 8.32], [4.87, 7.45, 8.83], [5.33, 2.5, 8.82], [5.3, 4.13, 8.88], [1.17, 2.96, 9.25], [2.55, 8.98, 9.38], [6.35, 7.93, 9.37], [6.09, 9.52, 9.59], [6.7, 4.43, 9.73], [4.0, 4.66, 9.72], [3.17, 6.75, 10.24], [7.22, 1.97, 10.14], [1.36, 5.56, 10.4], [2.29, 0.06, 10.86], [6.56, 7.28, 10.84], [2.39, 3.55, 10.98], [0.72, 0.31, 11.03], [3.17, 1.41, 11.03], [7.48, 5.4, 11.65], [2.82, 8.43, 11.79], [0.4, 3.33, 11.91], [6.28, 1.48, 12.15], [3.73, 5.92, 12.31], [7.01, 8.9, 12.39], [3.51, 3.38, 13.0], [5.94, 4.47, 13.0], [4.28, 1.24, 13.03], [0.18, 7.06, 13.11], [4.36, 4.74, 13.24], [5.17, 8.8, 13.6], [7.34, 2.8, 13.8], [3.34, 7.6, 13.85], [2.6, 0.2, 14.16], [7.85, 0.33, 14.32], [0.32, 4.82, 14.51], [0.21, 6.44, 14.62], [4.05, 5.29, 14.76], [5.45, 1.88, 14.87], [1.34, 0.72, 15.02], [1.23, 2.35, 15.12], [1.64, 6.84, 15.31], [6.89, 6.97, 15.47], [6.05, 9.11, 15.78], [2.15, 4.36, 15.84], [4.22, 7.9, 16.03], [5.13, 2.43, 16.39], [1.37, 0.11, 16.52], [5.22, 5.93, 16.6], [3.56, 2.69, 16.63], [5.99, 3.79, 16.63], [2.38, 7.8, 17.24], [5.77, 1.24, 17.32], [3.21, 5.69, 17.48], [1.16, 3.86, 17.74], [6.56, 8.31, 17.9], [2.0, 1.74, 17.98], [6.33, 5.76, 18.59], [0.82, 6.86, 18.59], [7.1, 3.62, 18.62], [3.01, 9.44, 18.7], [7.19, 7.12, 18.83], [0.16, 1.64, 19.19], [2.22, 5.19, 19.39], [6.28, 0.44, 19.44], [5.43, 2.58, 19.75], [2.73, 2.71, 19.91], [3.15, 7.2, 20.1], [3.04, 8.83, 20.21], [6.87, 7.67, 20.35], [0.33, 4.26, 20.47], [4.17, 3.11, 20.61], [4.06, 4.73, 20.71], [4.47, 9.22, 20.9], [1.77, 9.35, 21.06], [1.03, 1.95, 21.37], [4.98, 6.75, 21.43], [7.15, 0.74, 21.62], [0.01, 4.81, 21.98], [4.19, 2.49, 22.11], [0.1, 8.31, 22.19], [6.39, 5.07, 22.22], [0.87, 6.17, 22.22], [5.31, 0.65, 22.83], [0.65, 3.63, 22.91], [6.04, 8.07, 23.07], [4.01, 6.2, 23.4], [1.54, 1.12, 23.49], [4.85, 4.11, 23.56], [1.12, 8.17, 24.35], [3.64, 9.16, 24.15], [1.98, 6.04, 24.23], [5.72, 2.2, 24.38], [2.1, 9.51, 24.4], [2.97, 4.04, 24.8], [5.09, 7.52, 24.97], [1.12, 2.82, 25.01], [0.34, 4.97, 25.39], [5.62, 4.92, 25.66], [5.96, 9.53, 25.82], [5.89, 1.6, 25.88], [1.92, 0.55, 25.9], [3.26, 6.72, 26.14], [7.05, 5.4, 26.36], [6.85, 7.01, 26.33], [7.36, 2.1, 26.37], [4.7, 2.17, 26.85], [3.74, 4.31, 26.83], [0.07, 8.85, 26.72], [1.93, 3.07, 27.26], [2.96, 7.19, 27.71], [7.27, 4.8, 27.87], [2.94, 1.12, 27.81], [1.35, 7.35, 27.87], [3.71, 8.58, 28.11], [0.04, 2.7, 28.38], [3.45, 5.83, 28.5], [0.79, 0.62, 28.38], [0.76, 7.25, 44.52], [6.74, 4.87, 43.76], [6.72, 7.25, 42.16], [0.78, 4.87, 41.4], [6.72, 7.25, 39.0], [0.79, 4.87, 38.23], [4.73, 7.25, 36.6], [6.75, 4.87, 35.83], [0.74, 7.32, 33.56], [7.07, 4.81, 32.49], [6.75, 7.28, 31.28], [4.72, 5.11, 30.29], [0.81, 2.48, 44.52], [6.8, 0.09, 43.76], [6.77, 2.48, 42.16], [0.84, 0.09, 41.4], [6.77, 2.48, 39.0], [0.84, 0.09, 38.23], [4.79, 2.48, 36.6], [6.8, 0.09, 35.83], [0.82, 2.36, 33.38], [6.57, 0.14, 32.75], [6.64, 2.44, 31.02], [4.78, 9.26, 30.16], [4.74, 7.25, 44.52], [2.77, 4.87, 43.76], [2.75, 7.25, 42.16], [4.76, 4.87, 41.4], [2.75, 7.25, 39.0], [4.76, 4.87, 38.23], [0.76, 7.25, 36.6], [2.77, 4.87, 35.83], [4.76, 7.11, 33.54], [2.43, 4.75, 32.44], [2.74, 7.3, 31.42], [0.81, 5.78, 29.51], [4.79, 2.48, 44.52], [2.82, 0.09, 43.76], [2.8, 2.48, 42.16], [4.81, 0.09, 41.4], [2.8, 2.48, 39.0], [4.81, 0.09, 38.23], [0.81, 2.48, 36.6], [2.83, 0.09, 35.83], [4.74, 2.68, 33.39], [3.08, 0.2, 32.7], [2.93, 2.44, 30.71], [0.85, 0.01, 30.52]], "relaxed_positions_A": [[3.55, 8.67, 6.68], [0.92, 3.66, 6.85], [4.08, 6.62, 7.0], [0.16, 1.09, 7.78], [2.62, 1.52, 7.46], [1.41, 8.83, 7.55], [5.45, 4.92, 7.47], [1.23, 2.33, 7.7], [2.19, 6.56, 7.89], [4.39, 0.55, 8.26], [0.46, 5.21, 8.32], [7.53, 7.51, 8.32], [4.87, 7.45, 8.83], [5.33, 2.5, 8.82], [5.3, 4.13, 8.88], [1.17, 2.96, 9.25], [2.55, 8.98, 9.38], [6.35, 7.93, 9.37], [6.09, 9.52, 9.59], [6.7, 4.43, 9.73], [4.0, 4.66, 9.72], [3.17, 6.75, 10.24], [7.22, 1.97, 10.14], [1.36, 5.56, 10.4], [2.29, 0.06, 10.86], [6.56, 7.28, 10.84], [2.39, 3.55, 10.98], [0.72, 0.31, 11.03], [3.17, 1.41, 11.03], [7.48, 5.4, 11.65], [2.82, 8.43, 11.79], [0.4, 3.33, 11.91], [6.28, 1.48, 12.15], [3.73, 5.92, 12.31], [7.01, 8.9, 12.39], [3.51, 3.38, 13.0], [5.94, 4.47, 13.0], [4.28, 1.24, 13.03], [0.18, 7.06, 13.11], [4.36, 4.74, 13.24], [5.17, 8.8, 13.6], [7.34, 2.8, 13.8], [3.34, 7.6, 13.85], [2.6, 0.2, 14.16], [7.85, 0.33, 14.32], [0.32, 4.82, 14.51], [0.21, 6.44, 14.62], [4.05, 5.29, 14.76], [5.45, 1.88, 14.87], [1.34, 0.72, 15.02], [1.23, 2.35, 15.12], [1.64, 6.84, 15.31], [6.89, 6.97, 15.47], [6.05, 9.11, 15.78], [2.15, 4.36, 15.84], [4.22, 7.9, 16.03], [5.13, 2.43, 16.39], [1.37, 0.11, 16.52], [5.22, 5.93, 16.6], [3.56, 2.69, 16.63], [5.99, 3.79, 16.63], [2.38, 7.8, 17.24], [5.77, 1.24, 17.32], [3.21, 5.69, 17.48], [1.16, 3.86, 17.74], [6.56, 8.31, 17.9], [2.0, 1.74, 17.98], [6.33, 5.76, 18.59], [0.82, 6.86, 18.59], [7.1, 3.62, 18.62], [3.01, 9.44, 18.7], [7.19, 7.12, 18.83], [0.16, 1.64, 19.19], [2.22, 5.19, 19.39], [6.28, 0.44, 19.44], [5.43, 2.58, 19.75], [2.73, 2.71, 19.91], [3.15, 7.2, 20.1], [3.04, 8.83, 20.21], [6.87, 7.67, 20.35], [0.33, 4.26, 20.47], [4.17, 3.11, 20.61], [4.06, 4.73, 20.71], [4.47, 9.22, 20.9], [1.77, 9.35, 21.06], [1.03, 1.95, 21.37], [4.98, 6.75, 21.43], [7.15, 0.74, 21.62], [0.01, 4.81, 21.98], [4.19, 2.49, 22.11], [0.1, 8.31, 22.19], [6.39, 5.07, 22.22], [0.87, 6.17, 22.22], [5.31, 0.65, 22.83], [0.65, 3.63, 22.91], [6.04, 8.07, 23.07], [4.02, 6.22, 23.36], [1.53, 1.14, 23.48], [4.86, 4.12, 23.6], [1.19, 8.15, 24.2], [3.64, 9.22, 24.16], [1.99, 6.03, 24.22], [5.92, 2.24, 24.3], [2.07, 9.51, 24.4], [2.96, 4.03, 24.77], [5.08, 7.55, 24.99], [1.08, 2.82, 25.05], [0.33, 4.98, 25.35], [5.61, 4.96, 25.64], [5.96, 9.56, 25.72], [5.92, 1.64, 25.82], [1.84, 0.5, 25.92], [3.23, 6.69, 26.07], [7.06, 5.44, 26.33], [6.87, 7.06, 26.3], [7.35, 2.07, 26.48], [4.63, 2.18, 26.64], [3.72, 4.31, 26.83], [-0.06, 8.97, 26.9], [1.94, 3.07, 27.21], [2.93, 7.22, 27.62], [7.3, 4.84, 27.82], [2.97, 1.14, 27.79], [1.33, 7.44, 27.76], [3.75, 8.58, 27.96], [0.07, 2.78, 28.49], [3.36, 5.86, 28.45], [0.9, 0.72, 28.5], [0.66, 7.19, 44.5], [6.64, 4.8, 43.73], [6.62, 7.19, 42.13], [0.68, 4.8, 41.38], [6.62, 7.19, 38.98], [0.68, 4.8, 38.21], [4.63, 7.19, 36.58], [6.64, 4.8, 35.81], [0.62, 7.24, 33.53], [7.14, 4.65, 32.13], [6.69, 7.23, 31.23], [4.55, 5.11, 30.29], [0.71, 2.41, 44.5], [6.69, 0.03, 43.73], [6.67, 2.41, 42.13], [0.73, 0.03, 41.38], [6.67, 2.41, 38.98], [0.73, 0.03, 38.21], [4.68, 2.41, 36.58], [6.69, 0.03, 35.81], [0.69, 2.28, 33.3], [6.26, 0.09, 32.72], [6.1, 2.25, 30.78], [4.72, 9.04, 30.07], [4.63, 7.19, 44.5], [2.67, 4.8, 43.73], [2.64, 7.19, 42.13], [4.65, 4.8, 41.38], [2.64, 7.19, 38.98], [4.66, 4.8, 38.21], [0.66, 7.19, 36.58], [2.67, 4.8, 35.81], [4.64, 7.0, 33.49], [2.15, 4.7, 32.25], [2.58, 7.31, 31.38], [0.72, 5.97, 29.4], [4.68, 2.41, 44.5], [2.72, 0.03, 43.73], [2.69, 2.41, 42.13], [4.7, 0.03, 41.38], [2.69, 2.41, 38.98], [4.71, 0.03, 38.21], [0.71, 2.41, 36.58], [2.72, 0.03, 35.81], [4.66, 2.74, 33.41], [3.17, 0.16, 32.68], [3.09, 2.32, 30.73], [0.72, 0.05, 30.6]], "largest_force_eV_per_A": 0.072}, "notes_on_the_results": {"warnings": ["Y₂SiO₅'s bare levels, and so the dipole, are those of its partly filled plane, and may be far from a real surface's. So may the line-up, where the crystals hardly bond.", "The joined cell has rearranged, moving an atom of Ca in CaAg by 1.4 Å, and another search could end elsewhere."]}, "run_times": ["structure search with the learned potential PET-MAD and D3 (176 atoms): 370 s on 16 vCPUs (Intel Xeon).", "r²SCAN+rVV10 potentials and edges of a bulk crystal in our DFT code (32 atoms): 22 s on 16 vCPUs (Intel Xeon).", "HSE06 band edges of a bulk crystal in our DFT code (32 atoms): 7 s on 60 vCPUs (AMD EPYC).", "r²SCAN+rVV10 relaxation of a slab in our DFT code, 2 runs (176 atoms): 3,891 to 4,244 s each on 16 vCPUs (Intel Xeon).", "r²SCAN+rVV10 single point of a slab in our DFT code (176 atoms): 240 s on 60 vCPUs (AMD EPYC).", "r²SCAN+rVV10 relaxation of a slab in our DFT code, 2 runs (48 to 128 atoms): 38 to 112 s each on 16 vCPUs (Intel Xeon).", "r²SCAN+rVV10 single point of a slab in our DFT code (128 atoms): 104 s on 16 vCPUs (Intel Xeon).", "r²SCAN+rVV10 single point of a slab in our DFT code (48 atoms): 184 s on 16 vCPUs (Intel Xeon)."]}